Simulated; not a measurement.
{"formula": "La3RuN", "space_group": "Pnma", "property": "orbital make-up of the electronic states", "method": {"name": "r²SCAN, with Löwdin's projections of the states", "program": "our DFT code", "known_error": "In our tests on 61 crystals, our DFT code and VASP agreed within 0.05 eV on a centre and 1 point on a share nine times in ten, but another choice of orbitals often changes a share by 10 to 60% of itself, and typically moves a centre by 0.1 eV, or by 0.3 for an early metal's d and 0.7 for a metal's p."}, "notes": ["Our DFT code projects the states on free atoms' orbitals, made orthogonal by Löwdin's method, and our own script averages over energy, so counts and shares are approximate.", "A shell's centre is the mean energy of the middle 80% of its filled states, over all its element's atoms, and its marks are the means around their 10% and 90% points. Its count includes its share of the bonds, so a formally empty shell has one too.", "What a shell has below the lowest energy that is counted, as in the 2s bands of N, O and F, is left out, so its count can be short.", "Energies are from the Fermi level, and states are counted down to −12 eV. A shell may have gaps between its marks, so its centre is a mean and needn't be a level. Weight in a distant band can pull a mark far out, and the centre too.", "Densities of states are of both spins, and are converged to about 5%, except beside narrow peaks and in dips. Those at the Fermi level are averaged over about 0.1 eV, so beside a steep edge they take in its tail.", "The rest of the states lies in shells that aren't named, such as most elements' outer s, or in no orbital, as between the atoms. Most metals' empty p shells aren't projected on, so their neighbours' counts and shares take in part of that weight.", "The d shell of La is wide enough to take in part of the neighbours' states, so its weight in the filled states and at the Fermi level can be too high.", "The f shell of La is empty in the free atom, so its count is mixed in from other states, and its weight in the filled states and at the Fermi level depends much on the projection."], "values": {"filled_shells": {"La 5d": {"electrons_per_atom": 1.9, "centre_eV": -1.99, "lower_mark_eV": -3.3, "upper_mark_eV": -0.3}, "La 4f": {"electrons_per_atom": 0.2, "centre_eV": -1.85, "lower_mark_eV": -3.0, "upper_mark_eV": -0.5}, "Ru 4d": {"electrons_per_atom": 7.4, "centre_eV": -1.84, "lower_mark_eV": -2.5, "upper_mark_eV": -1.3}, "N 2p": {"electrons_per_atom": 3.9, "centre_eV": -2.7, "lower_mark_eV": -3.6, "upper_mark_eV": -1.7}}, "states_at_the_fermi_level_per_eV_per_atom": 0.54, "mean_states_per_eV_per_atom_in_ranges_from_the_fermi_level": {"−1.5 to 0 eV": 0.58, "−0.3 to 0 eV": 0.55, "0 to 0.3 eV": 0.58, "0 to 1.5 eV": 0.77}, "shares_at_the_fermi_level_percent": {"La 5d": 62, "Ru 4d": 12, "La 4f": 5, "N 2p": 2, "the rest": 18}, "states_at_the_fermi_level_per_eV_per_atom_of_its_element": {"La 5d": 0.56, "La 4f": 0.049, "Ru 4d": 0.32, "N 2p": 0.063}}, "structure": {"cell": {"a": 7.065, "b": 9.738, "c": 6.924}, "sites": [["La", "4c", 0.06, 0.25, 0.0959], ["La", "8d", 0.1825, 0.0556, 0.6836], ["Ru", "4c", 0.4335, 0.25, 0.9742], ["N", "4a", 0, 0, 0]], "relaxed_in": "r²SCAN", "starting_structure": "a guess, made by putting other elements into another crystal's structure, and relaxing or resizing it with learned potentials"}, "ground_state": {"method": "r²SCAN", "program": "our DFT code", "energy_above_hull_meV_per_atom": 16, "magnetic_order": "none"}, "notes_on_the_results": {"notes": ["Within 1.5 eV of the Fermi level the density of states, per eV and atom and averaged over about 0.1 eV, is highest (1.76) at the lower end of that range. Within 1.5 eV of the Fermi level it is lowest (0.028) at −0.95 eV."]}, "run_times": {"this_property": ["Our DFT code, r²SCAN single point with density of states (20 atoms, 100 k-points, 700-point k-mesh for the density of states): 1.7 min on 16 vCPUs (AMD EPYC)."]}}